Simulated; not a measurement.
{"property": "migration barrier, by several methods", "host": "InP", "host_structure": "zinc-blende", "defect": "interstitial C", "charge": 0, "unpaired_electrons": 2, "definition": "The highest point of the lowest path that was found on which the guest can travel without end in at least one direction, counted from the defect's lowest form (a form is a relaxed local minimum), at a fixed charge and spin. As for diffusion in equilibrium, the path needn't pass through that form, though a guest that starts there has to get out of it first. The guest may take a host atom's site while that atom stays beside it (within 3.3 Å for the lowest form, unless the path has a lower one, and about 4.7 Å on the way, or 0.3 Å more in the larger cell). It leaves out the energy to form the defect, and any trapping at others. That path is r²SCAN's, for travel in all three dimensions. A rough first look in r²SCAN tried the charges +4, +2, 0 and −2. This one was taken as the lowest of those over part of the gap. It needn't be the stable one at a given Fermi level.", "in_every_method": "The structures are r²SCAN's, in fixed supercells on the host's r²SCAN lattice, and the other methods' values are at those. A method shares the doubts of those that it builds on. There is no zero-point, thermal or spin–orbit term, and the two functionals have no added dispersion term. The number of unpaired electrons is held.", "check_against_measurements": "The measured barriers were of guests and vacancies, mostly in silicon, all under 2.1 eV, and none of a halogen. RPA+ and CCSD(T) came no nearer than r²SCAN. The search can miss a lower form or path, which no later method would mend, and a measured barrier can include trapping or be along a harder direction.", "methods": [{"method": "r²SCAN", "program": "dft", "how": "Plane-wave PAW DFT, on the host's r²SCAN lattice, with the supercell fixed and all atoms free. Forms were relaxed from many starts and joined by climbing-image elastic bands, in r²SCAN at 420 eV, in 64 sites with 2×2×2 k-points. The search then went on from its low forms and hops in 216 sites with one mean-value k-point. In all it took 201 relaxations and 151 bands in r²SCAN. r²SCAN's barrier is from single points on the deciding structures, at 520 eV with 2×2×2 k-points. Those runs were made earlier, and aren't among the times below.", "known_error": "It missed 20 measured barriers in covalent semiconductors by 0.11 eV on average (at worst 0.75 too low).", "doubts": ["Some of these results are doubtful; see the notes after them."], "barrier_eV": 1.26, "notes_on_the_results": {"doubts": ["If the spin changes on the way, to 0 unpaired electrons, the barrier in r²SCAN could be as low as 1.05 eV. The crossing between the spins wasn't calculated.", "If the spin changes on the way, to 0 unpaired electrons, the barrier in HSE06 could be as low as 1.12 eV. The crossing between the spins wasn't calculated. That was in the earlier runs, in which HSE06 also relaxed the structures."]}}, {"method": "HSE06", "program": "dft", "how": "r²SCAN's value, plus the change from r²SCAN to HSE06 in self-consistent single points, in 64 sites at 520 eV with 2×2×2 k-points.", "known_error": "It missed 20 measured barriers in covalent semiconductors by 0.14 eV on average (at worst 0.76 too low).", "barrier_eV": 1.32}, {"method": "RPA+ on r²SCAN's orbitals", "program": "dft", "how": "r²SCAN's value, plus the change from r²SCAN to exact exchange with random-phase correlation and a local short-range correction, evaluated once on r²SCAN's orbitals. That is for the whole cell of 64 sites at 500 eV, without the cores' correlation, at the one k-point (½, ½, 0).", "known_error": "It missed 19 measured barriers in covalent semiconductors by 0.11 eV on average (at worst 0.78 too low). Another k-point moved its change by up to 0.24 eV in a test with a small gap, and by 0.03 or less in four others.", "barrier_eV": 1.32, "each_run_with_its_scf": ["27.9 minutes on 32 vCPUs, with 26 GiB", "27.6 minutes on 32 vCPUs, with 26 GiB"]}, {"method": "RPA+ on HSE06's orbitals", "program": "dft", "how": "HSE06's value, plus the change from HSE06 to exact exchange with random-phase correlation and a local short-range correction, evaluated once on HSE06's orbitals. That is for the whole cell of 64 sites at 500 eV, without the cores' correlation, at the one k-point (½, ½, 0).", "known_error": "It missed 20 measured barriers in covalent semiconductors by 0.11 eV on average (at worst 0.77 too low). Other k-points moved its change by up to 0.05 eV in five hops in Si and Ge.", "barrier_eV": 1.31, "each_run_with_its_scf": ["35.4 minutes on 32 vCPUs, with 39 GiB", "40.0 minutes on 32 vCPUs, with 39 GiB"]}, {"method": "CCSD(T) embedded in RPA+", "program": "dft", "how": "The value in RPA+ on HSE06's orbitals, plus the change when coupled cluster with singles, doubles and perturbative triples replaces it for 40 electrons on and around 1 C, 2 P and 2 In, in the same cell and at the same k-point. It keeps about 8 to 11 virtual natural orbitals for each occupied one, with an MP2 correction for more. The rest of the crystal stays in RPA+.", "known_error": "It missed 20 measured barriers in covalent semiconductors by 0.11 eV on average (at worst 0.73 too low). A larger region or more virtual orbitals moved it by up to 0.03 eV in five simple closed-shell hops.", "doubts": ["Some of these results are doubtful; see the notes after them."], "barrier_eV": 1.26, "each_run_with_its_scf_and_rpa": ["87.5 minutes on 60 vCPUs, with 53 GiB", "83.3 minutes on 60 vCPUs, with 54 GiB"], "notes_on_the_results": {"doubts": ["The region's orbitals weren't clearly set apart from the rest in both structures, so the two regions may not be alike.", "The program warned of embedding_orbital_count_uncertain, as given below."]}}], "warnings_in_those_runs": {"correlation_precision": "With these settings, the correlated method runs partly below double precision.", "embedding_orbital_count_uncertain": "The ccsd_t region doesn't have a well-defined number of occupied orbitals, so its energy can jump between runs."}, "structures": {"about": "r²SCAN's places in the smaller cell, in Å, of the atoms near the change, at the minimum and then at the saddle, where like atoms are paired by nearness. The saddle needn't lie beside the minimum, so the arrows needn't show a single hop, and an atom's periodic image may be nearer to the guest than the place that is shown. A star marks CCSD(T)'s region.", "unit_cell_ang": [[5.907, 0.0, 0.0], [0.0, 5.907, 0.0], [0.0, 0.0, 5.907]], "supercell_ang": [[0.0, 0.0, 11.814], [11.814, 0.0, 0.0], [0.0, 11.814, 0.0]], "atoms": ["C* 0.00 0.00 0.00 → -1.09 0.63 1.10", "P* -0.16 1.68 0.16 → 0.04 1.30 -0.03", "In* -1.44 -0.81 1.44 → -1.58 -1.33 1.58", "In* 1.43 -0.75 -1.43 → 1.41 -0.46 -1.41", "P* -2.86 0.86 2.86 → -2.69 0.91 2.69"]}, "run_times": ["r²SCAN single point, in the DFT code, 2 runs (65 atoms): 56 s each on 16 vCPUs (AMD EPYC).", "HSE06 single point, in the DFT code, 2 runs (65 atoms): 392 to 396 s each on 16 vCPUs (AMD EPYC).", "RPA+ single point on r²SCAN's orbitals, in the DFT code, 2 runs (65 atoms): 1,660 to 1,678 s each on 32 vCPUs (AMD EPYC).", "RPA+ single point on HSE06's orbitals, in the DFT code, 2 runs (65 atoms): 2,124 to 2,404 s each on 32 vCPUs (AMD EPYC).", "CCSD(T) within RPA+ single point on HSE06's orbitals, in the DFT code, with no result, 2 runs (65 atoms): 3,307 to 3,429 s each on 32 vCPUs (AMD EPYC).", "CCSD(T) within RPA+ single point on HSE06's orbitals, in the DFT code, 2 runs (65 atoms): 5,001 to 5,251 s each on 60 vCPUs (Intel Xeon)."]}